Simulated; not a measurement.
{"series": "Paramagnetic pairs with an interstitial O in monoclinic ZrO₂, at the charge +1", "what_changes": "its partner (a small v is a vacancy)", "about": "These values are gathered from the members' own records, and the series may have further members that aren't given here. A pair of members is compared in the methods that have both. The methods disagree on it if two put it in opposite orders, each by more than any stated margin, and it's otherwise too close to tell if one is within that margin. Signs are counted likewise. A percentage is null where the mean size is within the margin. Agreement between methods doesn't show that they're right.", "quantities": [{"quantity": "the principal hyperfine coupling of ¹⁷O, for the shell and along the axis where it's largest in HSE06, in MHz", "methods_and_checks": ["These are calculated by DFT in VASP, in HSE06, a dielectric-dependent PBE0, r²SCAN and PBEsol, all at HSE06's static structure, with no spin–orbit coupling. Even in the hybrids, a small isotropic part can be off by tens of per cent or more for that reason, as each record's tests on radicals show. Each cell has one k-point. For the same spin density a coupling goes as 1/S. Against measured couplings, HSE06's median error in size was 7% for nuclei other than transition-metal guests' own, which passed our check, and 39% for those, which missed it: d³ and d⁵ ions were too small, and the d⁷ and d⁸ ions of Co, Ni and Cu too large."], "members": [{"member": "Ge_Zr, S = 1/2", "note": "a small coupling of Zr is rough", "HSE06": -205.0, "DD-PBE0": -198.0, "r²SCAN": -213.0, "PBEsol": -158.0}, {"member": "Hf_Zr, S = 1/2", "note": "a small coupling of Zr is rough; never the lowest charge", "HSE06": -252.0, "DD-PBE0": -241.0, "r²SCAN": -256.0, "PBEsol": -187.0}, {"member": "O_i, S = 1/2", "note": "a small coupling of Zr is rough", "HSE06": -259.0, "DD-PBE0": -248.0, "r²SCAN": -265.0, "PBEsol": -193.0}, {"member": "Si_Zr, S = 1/2", "note": "a small coupling of Zr is rough", "HSE06": -240.0, "DD-PBE0": -230.0, "r²SCAN": -248.0, "PBEsol": -181.0}, {"member": "Ti_Zr, S = 1/2", "note": "a small coupling of Zr is rough", "HSE06": -250.0, "DD-PBE0": -239.0, "r²SCAN": -254.0, "PBEsol": -185.0}], "agreement": {"margin": 1.0, "all methods": {"on_each_member's_sign": {"agree": 5, "disagree": 0}, "on_each_pair's_order": {"agree": 10, "disagree": 0}}, "DD-PBE0 against HSE06": {"on_each_member's_sign": {"agree": 5, "disagree": 0}, "on_each_pair's_order": {"agree": 10, "disagree": 0}, "mean_difference": 10.0, "mean_absolute_difference_as_percent_of_the_mean_size": 4.1, "mean_absolute_difference_in_changes_between_members_as_percent_of_their_mean_size": 7.5}, "r²SCAN against HSE06": {"on_each_member's_sign": {"agree": 5, "disagree": 0}, "on_each_pair's_order": {"agree": 10, "disagree": 0}, "mean_difference": -6.0, "mean_absolute_difference_as_percent_of_the_mean_size": 2.5, "mean_absolute_difference_in_changes_between_members_as_percent_of_their_mean_size": 10.0}, "PBEsol against HSE06": {"on_each_member's_sign": {"agree": 5, "disagree": 0}, "on_each_pair's_order": {"agree": 10, "disagree": 0}, "mean_difference": 60.4, "mean_absolute_difference_as_percent_of_the_mean_size": 25.0, "mean_absolute_difference_in_changes_between_members_as_percent_of_their_mean_size": 36.7}}}, {"quantity": "the principal hyperfine coupling of ⁹¹Zr, for the shell and along the axis where it's largest in HSE06, in MHz", "methods_and_checks": ["These are calculated by DFT in VASP, in HSE06, a dielectric-dependent PBE0, r²SCAN and PBEsol, all at HSE06's static structure, with no spin–orbit coupling. Even in the hybrids, a small isotropic part can be off by tens of per cent or more for that reason, as each record's tests on radicals show. Each cell has one k-point. For the same spin density a coupling goes as 1/S. Against measured couplings, HSE06's median error in size was 7% for nuclei other than transition-metal guests' own, which passed our check, and 39% for those, which missed it: d³ and d⁵ ions were too small, and the d⁷ and d⁸ ions of Co, Ni and Cu too large."], "members": [{"member": "Ge_Zr, S = 1/2", "note": "a small coupling of Zr is rough", "HSE06": 3.95, "DD-PBE0": 3.58, "r²SCAN": 3.87, "PBEsol": 2.74}, {"member": "Hf_Zr, S = 1/2", "note": "a small coupling of Zr is rough; never the lowest charge", "HSE06": 10.2, "DD-PBE0": 9.11, "r²SCAN": 8.93, "PBEsol": 7.21}, {"member": "O_i, S = 1/2", "note": "a small coupling of Zr is rough", "HSE06": -9.57, "DD-PBE0": -10.1, "r²SCAN": -10.5, "PBEsol": -11.2}, {"member": "Si_Zr, S = 1/2", "note": "a small coupling of Zr is rough", "HSE06": -11.0, "DD-PBE0": -11.1, "r²SCAN": -10.0, "PBEsol": -10.7}, {"member": "Ti_Zr, S = 1/2", "note": "a small coupling of Zr is rough", "HSE06": 9.85, "DD-PBE0": 8.78, "r²SCAN": 8.69, "PBEsol": 7.14}], "agreement": {"margin": 1.0, "all methods": {"on_each_member's_sign": {"agree": 5, "disagree": 0}, "on_each_pair's_order": {"agree": 8, "disagree": 0, "too_close_to_tell": 2}}, "DD-PBE0 against HSE06": {"on_each_member's_sign": {"agree": 5, "disagree": 0}, "on_each_pair's_order": {"agree": 8, "disagree": 0, "too_close_to_tell": 2}, "mean_difference": -0.632, "mean_absolute_difference_as_percent_of_the_mean_size": 7.1, "mean_absolute_difference_in_changes_between_members_as_percent_of_their_mean_size": 4.3}, "r²SCAN against HSE06": {"on_each_member's_sign": {"agree": 5, "disagree": 0}, "on_each_pair's_order": {"agree": 8, "disagree": 0, "too_close_to_tell": 2}, "mean_difference": -0.488, "mean_absolute_difference_as_percent_of_the_mean_size": 10.0, "mean_absolute_difference_in_changes_between_members_as_percent_of_their_mean_size": 9.1}, "PBEsol against HSE06": {"on_each_member's_sign": {"agree": 5, "disagree": 0}, "on_each_pair's_order": {"agree": 8, "disagree": 0, "too_close_to_tell": 2}, "mean_difference": -1.65, "mean_absolute_difference_as_percent_of_the_mean_size": 19.8, "mean_absolute_difference_in_changes_between_members_as_percent_of_their_mean_size": 13.1}}}]}